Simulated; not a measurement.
{"formula": "Ba8La4Cu12O27", "space_group": "C2/m", "property": "magnetic ground state among collinear orders", "method": {"name": "r²SCAN", "program": "dft", "known_error": "On oxides and halides that come out as metals without a U in our tests, it told rightly whether a magnet has a net moment or is an antiferromagnet in 25 of 44, and gave moments to 32 of 38 that have no magnetic order. Its competing phases and elements may have used any of our builds. Put on one zero, their energies agreed within 0.13 meV per atom in nine of ten, but about one magnetic run in fifty ended in another state."}, "notes": ["The moments are spins alone, and a site's is that within a sphere whose radius is about 0.4 of its atom's shortest bond.", "A label such as Cu2 counts that element's sites, in the structure's order.", "Without a U, r²SCAN can turn an insulating oxide or halide with moments into a metal.", "r²SCAN can give a metal moments that are too large, or that the real one lacks, and can choose the wrong order."], "caution": "Some of these results are doubtful; see the notes after them.", "values": {"magnetic_order": "antiferromagnetic", "kind_of_order_is_decided_in_this_method": true, "net_moment_μB_per_formula_unit": 0.0, "site_moments_μB": {"Cu2": [0.1, -0.1], "Cu3": [0.46, -0.46], "Cu4": [0.46, -0.46]}, "list_of_orders": [{"order": "the ground state's order (spins opposed in all of the Cu3–Cu4 pairs at 3.64 Å, all at 3.88 Å, all of the Cu3–Cu3 pairs at 3.92 Å, all of the Cu4–Cu4 pairs at 3.93 Å and none of the Cu3–Cu3 pairs at 8.18 Å)", "energy_meV_per_magnetic_atom": -38}, {"order": "spins opposed in all of the Cu3–Cu4 pairs at 3.64 Å, half at 3.88 Å, all of the Cu3–Cu3 pairs at 3.92 Å, all of the Cu4–Cu4 pairs at 3.93 Å and none of the Cu3–Cu3 pairs at 8.18 Å", "energy_meV_per_magnetic_atom": -16.2}, {"order": "spins opposed in all of the Cu3–Cu4 pairs at 3.64 Å, half at 3.88 Å, all of the Cu3–Cu3 pairs at 3.92 Å, all of the Cu4–Cu4 pairs at 3.93 Å and all of the Cu3–Cu3 pairs at 8.18 Å", "energy_meV_per_magnetic_atom": -15.7}, {"order": "weak moments (no moment on Cu)", "energy_meV_per_magnetic_atom": 0}]}, "structure": {"cell": {"a": 15.55, "b": 7.878, "c": 12.434, "beta": 108.21}, "sites": [["Ba", "4i", 0.0804, 0, 0.3199], ["Ba", "4i", 0.1705, 0, 0.6797], ["Ba", "4i", 0.3241, 0, 0.3144], ["Ba", "4i", 0.4166, 0, 0.685], ["La", "2a", 0, 0, 0], ["La", "2b", 0, 0.5, 0], ["La", "4i", 0.2495, 0, 0.9984], ["Cu", "4f", 0.25, 0.25, 0.5], ["Cu", "4h", 0, 0.2372, 0.5], ["Cu", "8j", 0.0866, 0.2509, 0.8463], ["Cu", "8j", 0.1633, 0.2499, 0.1534], ["O", "2c", 0, 0, 0.5], ["O", "4i", 0.0906, 0, 0.8633], ["O", "4i", 0.1584, 0, 0.1331], ["O", "4i", 0.2506, 0, 0.5006], ["O", "4i", 0.3414, 0, 0.865], ["O", "4i", 0.4075, 0, 0.1312], ["O", "8j", 0.0335, 0.2498, 0.1338], ["O", "8j", 0.0377, 0.2689, 0.6506], ["O", "8j", 0.2108, 0.2495, 0.3434], ["O", "8j", 0.2166, 0.2499, 0.8662]], "relaxed_in": "r²SCAN", "starting_structure": "a guess, made by putting other elements into another crystal's structure, and relaxing or resizing it with learned potentials"}, "ground_state": {"method": "r²SCAN", "program": "dft", "energy_above_hull_meV_per_atom": 5}, "notes_on_the_results": {"notes": ["By their coarse meshes of k-points, the list's energies can be several meV off.", "Spins are opposed in all of the Cu3–Cu4 pairs at 3.63 Å and in all at 3.89 Å. The pairs that O bridges at over 140° are Cu–O–Cu at 3.89 Å (166°) and 3.94 Å (165 to 168°), all opposed.", "This is the lowest state found from 17 collinear starts. The list's distances and energies, per magnetic atom, are from rougher runs with fewer k-points, on the structure relaxed from parallel spins. With the two compared states relaxed and with the full k-points, this state lies 42 meV per magnetic atom below parallel spins. The list leaves out further states, from −15.0 up. The atoms that count as magnetic here are 2/3 of the Cu."]}}